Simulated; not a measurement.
{"formula": "Mn4AlGe", "space_group": "Pmc2_1", "property": "orbital make-up of the electronic states", "method": {"name": "r²SCAN, with Löwdin's projections of the states", "program": "our DFT code", "known_error": "In our tests on 61 crystals, our DFT code and VASP agreed within 0.05 eV on a centre and 1 point on a share nine times in ten, but another choice of orbitals often changes a share by 10 to 60% of itself, and typically moves a centre by 0.1 eV, or by 0.3 for an early metal's d and 0.7 for a metal's p."}, "notes": ["Our DFT code projects the states on free atoms' orbitals, made orthogonal by Löwdin's method, and our own script averages over energy, so counts and shares are approximate.", "A shell's centre is the mean energy of the middle 80% of its filled states, over all its element's atoms, and its marks are the means around their 10% and 90% points. Its count includes its share of the bonds, so a formally empty shell has one too.", "Energies are from the Fermi level, and states are counted down to −12 eV, or −17 for Al 3p, Ge 4s and Ge 4p. A shell may have gaps between its marks, so its centre is a mean and needn't be a level. Weight in a distant band can pull a mark far out, and the centre too.", "Densities of states are of both spins, and are converged to about 5%, except beside narrow peaks and in dips. Those at the Fermi level are averaged over about 0.1 eV, so beside a steep edge they take in its tail.", "The rest of the states lies in shells that aren't named, such as most elements' outer s, or in no orbital, as between the atoms. Most metals' empty p shells aren't projected on, so their neighbours' counts and shares take in part of that weight.", "The remaining notes are on the crystal's structure and ground state.", "r²SCAN can give a metal moments that are too large, or that the real one lacks, and can choose the wrong order.", "r²SCAN's large moments on Mn made several metals' volumes over 5% too large in our tests."], "structure": {"cell": {"a": 3.874, "b": 8.13, "c": 5.394}, "sites": [["Mn", "2a", 0, -0.0006, 0], ["Mn", "2a", 0, 0.3325, 0.4631], ["Mn", "2b", 0.5, 0.1778, 0.7403], ["Mn", "2b", 0.5, 0.4849, 0.2096], ["Al", "2a", 0, 0.342, 0.9415], ["Ge", "2b", 0.5, 0.159, 0.2376]], "relaxed_in": "r²SCAN", "starting_structure": "a guess, made by putting other elements into another crystal's structure, and relaxing or resizing it with learned potentials"}, "values": {"filled_shells": {"Mn 3d": {"electrons_per_atom": 5.7, "centre_eV": -2.89, "lower_mark_eV": -4.5, "upper_mark_eV": -0.9}, "Al 3p": {"electrons_per_atom": 2.7, "centre_eV": -3.55, "lower_mark_eV": -7.6, "upper_mark_eV": -0.9}, "Ge 4s": {"electrons_per_atom": 1.5, "centre_eV": -9.34, "lower_mark_eV": -11.1, "upper_mark_eV": -3.3}, "Ge 4p": {"electrons_per_atom": 3.4, "centre_eV": -3.95, "lower_mark_eV": -6.7, "upper_mark_eV": -1.0}}, "states_at_the_fermi_level_per_eV_per_atom": 0.68, "mean_states_per_eV_per_atom_in_ranges_from_the_fermi_level": {"−1.5 to 0 eV": 0.64, "−0.3 to 0 eV": 0.49, "0 to 0.3 eV": 0.62, "0 to 1.5 eV": 0.74}, "shares_at_the_fermi_level_percent": {"Mn 3d": 76, "Ge 4p": 6, "Al 3p": 5, "Ge 4s": 1, "the rest": 11}, "states_at_the_fermi_level_per_eV_per_atom_of_its_element": {"Mn 3d": 0.78, "Al 3p": 0.22, "Ge 4s": 0.037, "Ge 4p": 0.25}}, "ground_state": {"method": "r²SCAN", "program": "our DFT code", "energy_above_hull_meV_per_atom": 39, "magnetic_order": "antiferromagnetic"}, "notes_on_the_results": {"notes": ["Within 1.5 eV of the Fermi level the density of states, per eV and atom and averaged over about 0.1 eV, is highest (1.06) at +1.45 eV. Within 1.5 eV of the Fermi level it is lowest (0.40) at −0.25 eV."]}, "run_times": {"this_property": ["Our DFT code, r²SCAN single point with density of states (12 atoms, 315 k-points, 1,632-point k-mesh for the density of states, spin-polarised): 3.3 min on 16 vCPUs (AMD EPYC)."]}}